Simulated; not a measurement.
{"material": "Fm-3m NbC(100) on P-3m1 AgScSe₂(10-10)", "family": "metals on semiconductors and insulators", "design": {"substrate": "AgScSe2", "film": "NbC", "fit": 1}, "method": "One abrupt interface between two stoichiometric slabs in vacuum, at 0 K, with the film strained to the substrate. Indices are on the axes of each space group's standard setting. Each crystal was relaxed beforehand in r²SCAN+rVV10 in VASP. The learned potential PET-MAD ranked its faces and endings, and with D3 chose the arrangement, and but for magnetic metals and some other magnets set the film's thinning and inner displacements and each slab's far face, which DFT holds as they are. r²SCAN+rVV10 in our DFT code (PAW, 480 eV, dipole correction) relaxed up to 6 Å on each side of the interface, and the same atoms of each slab alone, for up to three pairs of endings. The values are those of the pair with the highest work of separation less the cost of its two cuts, which is the potential's less what the bare slabs gain in DFT. Band edges are those of the unstrained bulk crystals in HSE06, plus any spin–orbit shift from r²SCAN in VASP, lined up by the atoms' potentials in each slab's middle, and followed to the interface along any field there.", "check_against_measurements": {"summary": "The barriers were compared with published measurements on 249 pairs, whatever face was measured and with a pair's two barriers related by its measured gap, and were 0.45 eV off for electrons and 0.53 for holes (root mean square), with the largest misses on wide gaps. Their differences between two substrates under one metal beat predicting none, though for electrons only narrowly without the gaps of over 5 eV, but those between two metals on one substrate didn't: they were 0.44 eV off against 0.38, though 70% of those measured at 0.2 eV or more had the right sign. The works were compared with those of 62 pairs, mostly from liquid drops on ceramics or glass and then raised by 28% (the median by which the solid metals' calculated surface energies exceed their liquids' measured surface tensions), and were 0.76 J/m² too high on average, most of all on nitrides, SiC and diamond, and their differences were worse than predicting none (1.04 against 0.54 J/m²). The dipole is unchecked. Where two metals' barriers were calculated to differ by 0.65 eV or more, the measured difference was typically a third of that, so a ranking of metals is the calculation's, and may not hold in real contacts. The 25 electron barriers that were calculated at 0.6 eV or less, with 1.5 eV or more for holes, were 0.5 eV too low on average. About a fifth of the library was added after this comparison: most of its magnets, ordered alloys and semimetals, every crystal of over 24 atoms, and those with Pr, Nd or a noble gas. Eleven electron barriers with those metals, seven of them Cr's, were then 0.77 eV off, or 0.43 without Cr on BN, which was 2.2 eV too low. Three more were stopped unfinished.", "properties": {"electron barrier": {"bar": "missed, with an error in a change of substrate of 0.63 eV, against a bar of 0.40 and 1.31 for predicting no change", "least_change_taken_as_resolved": "0.65 eV"}, "hole barrier": {"bar": "missed, with an error in a change of substrate of 0.80 eV, against a bar of 0.40 and 1.71 for predicting no change", "least_change_taken_as_resolved": "0.8 eV"}}, "failed": {"a barrier's change between two metals on one substrate": "an error of 0.44 eV, against a bar of 0.40 and 0.38 for predicting no change", "work of separation": "an error in a change of 1.04 J/m², against a bar of 0.45 and 0.54 for predicting no change"}}, "warnings": ["Nothing tests how far the two crystals would react in time, or whether this interface could be grown. Other faces, endings or oxygen contents can give very different values."], "caution": "Some of these results are doubtful; see the notes after them.", "substrate": {"formula": "AgScSe2", "space_group": "P-3m1", "lattice_lengths_A": [3.885, 3.885, 6.591], "face": "(10-10)", "cells_in_the_ending": 1, "outer_planes_before_relaxing": "Se, AgSc at 1.1 Å, Se at 2.2 Å", "on_the_relaxed_bare_face": "each element's outermost atom lies at a depth of 0.0 Å for Se, 1.2 Å for Ag and 1.2 Å for Sc", "hse06_gap_eV": 1.35, "r2scan_rvv10_gap_without_spin_orbit_coupling_eV": 0.91, "spin_orbit_coupling_included": true, "bare_ionisation_energy_eV": 5.79, "bare_electron_affinity_eV": 4.44}, "film": {"formula": "NbC", "space_group": "Fm-3m", "lattice_lengths_A": [4.475, 4.475, 4.475], "face": "(100)", "cells_in_the_ending": 1, "outer_planes_before_relaxing": "NbC, NbC at 2.2 Å", "on_the_relaxed_bare_face": "each element's outermost atom lies at a depth of 0.0 Å for C and 0.2 Å for Nb", "note": "The lattice lengths are the unstrained crystal's, and the bare levels the strained film's.", "bare_work_function_eV": 3.75}, "fit": "10 cells of NbC(100) on 4 of AgScSe₂(10-10), with [011] along [0001], in 102.4 Å² and 232 atoms; the film is strained by +4.2% and −1.8% in the plane and −0.2% along its normal", "values": {"electron_barrier_eV": 0.92, "hole_barrier_eV": 0.43, "work_of_separation_J_per_m2": 0.88, "shortest_distance_across_A": 2.29, "interface_dipole_eV": -1.61}, "standard_errors": {}, "definitions": {"electron_barrier_eV": "The substrate's conduction edge less the Fermi level.", "hole_barrier_eV": "The Fermi level less the substrate's valence edge.", "work_of_separation_J_per_m2": "The energy to part the interface into two relaxed slabs, with the film still strained.", "shortest_distance_across_A": "The shortest distance between an atom of the substrate and one of the film.", "interface_dipole_eV": "How far joining raises the film's levels against the substrate's, from where a common vacuum level puts them."}, "search": ["the learned potential PET-MAD, with D3's dispersion, relaxed 32 placings, and has a work of separation of 0.99 J/m² for this one", "AgScSe₂ ends, before relaxing and in one cell of its face, in Se, AgSc at 1.1 Å, Se at 2.2 Å", "NbC ends, before relaxing and in one cell of its face, in NbC, NbC at 2.2 Å"], "other_endings": [], "bonding": "shortest distance across 2.29 Å (C–Ag, the film's atom first); contacts within 1.17 times their covalent radii and 0.7 Å of both atoms' shortest: C–Ag 2.9 per nm² at 2.29–2.57 Å, Nb–Se 4.9 per nm² at 2.66–2.94 Å, C–Sc 2.0 per nm² at 2.67–2.70 Å, Nb–Ag 4.9 per nm² at 2.94–3.26 Å", "structure": {"cell_A": [[0.0, 6.591, 0.0], [-15.54, 0.0, 0.0], [0.0, 0.0, 50.4]], "symbols": "Se Ag Sc Se Se Ag Sc Se Se Ag Sc Se Se Ag Sc Se Se Ag Sc Se Se Ag Sc Se Se Ag Sc Se Se Ag Sc Se Se Ag Sc Se Se Ag Sc Se Se Ag Sc Se Se Ag Sc Se Se Ag Sc Se Se Ag Sc Se Se Ag Sc Se Se Ag Sc Se Se Ag Sc Se Se Ag Sc Se Se Ag Sc Se Se Ag Sc Se Se Ag Sc Se Se Ag Sc Se Se Ag Sc Se Se Ag Sc Se Se Ag Sc Se Se Ag Sc Se Se Ag Sc Se Se Ag Sc Se Nb C Nb C Nb C Nb C Nb C Nb C Nb C Nb C Nb C Nb C Nb C Nb C Nb C Nb C Nb C Nb C Nb C Nb C Nb C Nb C Nb C Nb C Nb C Nb C Nb C Nb C Nb C Nb C Nb C Nb C Nb C Nb C Nb C Nb C Nb C Nb C Nb C Nb C Nb C Nb C Nb C Nb C Nb C Nb C Nb C Nb C Nb C Nb C Nb C Nb C Nb C Nb C Nb C Nb C Nb C Nb C Nb C Nb C Nb C Nb C", "substrate_atoms": 112, "positions_from_the_learned_potential_A": [[-9.71, 1.6, 7.54], [-11.66, 6.53, 8.78], [-11.66, 2.93, 8.73], [-9.71, 4.68, 9.64], [-11.66, 1.69, 11.02], [-9.71, 6.48, 11.96], [-9.71, 3.29, 12.02], [-11.66, 4.83, 13.14], [-9.71, 1.76, 14.26], [-11.66, 0.0, 15.38], [-11.66, 3.3, 15.38], [-9.71, 4.83, 16.5], [-11.66, 1.76, 17.62], [-9.71, 0.0, 18.74], [-9.71, 3.3, 18.74], [-7.77, 4.83, 19.87], [-9.71, 1.76, 20.99], [-11.66, 0.0, 22.11], [-11.66, 3.3, 22.11], [-9.71, 4.83, 23.23], [-11.66, 1.76, 24.35], [-9.72, 0.12, 25.64], [-9.71, 3.37, 25.39], [-7.77, 4.89, 26.37], [-9.71, 2.13, 27.81], [-11.56, 0.91, 29.4], [-11.54, 3.77, 28.97], [-9.7, 5.54, 29.02], [-5.83, 1.6, 7.54], [-7.77, 6.53, 8.78], [-7.77, 2.93, 8.73], [-5.83, 4.68, 9.64], [-7.77, 1.69, 11.02], [-5.83, 6.48, 11.96], [-5.83, 3.29, 12.02], [-7.77, 4.83, 13.14], [-5.83, 1.76, 14.26], [-7.77, 0.0, 15.38], [-7.77, 3.3, 15.38], [-5.83, 4.83, 16.5], [-7.77, 1.76, 17.62], [-5.83, 0.0, 18.74], [-5.83, 3.3, 18.74], [-3.89, 4.83, 19.87], [-5.83, 1.76, 20.99], [-7.77, 0.0, 22.11], [-7.77, 3.3, 22.11], [-5.83, 4.83, 23.23], [-7.77, 1.76, 24.35], [-5.8, 0.11, 25.63], [-5.83, 3.37, 25.42], [-3.87, 4.88, 26.53], [-5.88, 2.13, 27.88], [-7.86, 0.93, 29.39], [-7.86, 3.77, 28.94], [-6.0, 5.53, 29.07], [-1.94, 1.6, 7.54], [-3.89, 6.53, 8.78], [-3.89, 2.93, 8.73], [-1.94, 4.68, 9.64], [-3.89, 1.69, 11.02], [-1.94, 6.48, 11.96], [-1.94, 3.29, 12.02], [-3.89, 4.83, 13.14], [-1.94, 1.76, 14.26], [-3.89, 0.0, 15.38], [-3.89, 3.3, 15.38], [-1.94, 4.83, 16.5], [-3.89, 1.76, 17.62], [-1.94, 0.0, 18.74], [-1.94, 3.3, 18.74], [-0.0, 4.83, 19.87], [-1.94, 1.76, 20.99], [-3.89, 0.0, 22.11], [-3.89, 3.3, 22.11], [-1.94, 4.83, 23.23], [-3.89, 1.76, 24.35], [-1.95, 0.2, 25.9], [-1.94, 3.36, 25.47], [-0.01, 4.87, 26.54], [-1.96, 2.12, 28.0], [-3.94, 0.73, 29.3], [-4.11, 3.74, 29.03], [-1.94, 5.36, 29.4], [-13.6, 1.6, 7.54], [-0.0, 6.53, 8.78], [-0.0, 2.93, 8.73], [-13.6, 4.68, 9.64], [-0.0, 1.69, 11.02], [-13.6, 6.48, 11.96], [-13.6, 3.29, 12.02], [-15.54, 4.83, 13.14], [-13.6, 1.76, 14.26], [-15.54, 0.0, 15.38], [-15.54, 3.3, 15.38], [-13.6, 4.83, 16.5], [-15.54, 1.76, 17.62], [-13.6, 0.0, 18.74], [-13.6, 3.3, 18.74], [-11.66, 4.83, 19.87], [-13.6, 1.76, 20.99], [-15.54, 0.0, 22.11], [-15.54, 3.3, 22.11], [-13.6, 4.83, 23.23], [-15.54, 1.76, 24.35], [-13.63, 0.1, 25.62], [-13.59, 3.37, 25.42], [-11.65, 4.88, 26.39], [-13.52, 2.12, 27.89], [-15.51, 0.69, 29.17], [-15.32, 3.72, 29.01], [-13.42, 5.51, 29.1], [-1.88, 3.76, 42.65], [-3.43, 2.11, 42.86], [-3.43, 2.11, 40.54], [-1.88, 3.76, 40.6], [-1.88, 3.76, 38.35], [-3.43, 2.11, 38.35], [-3.45, 2.12, 36.11], [-1.88, 3.76, 36.16], [-1.87, 3.78, 33.98], [-3.45, 2.11, 33.93], [-3.38, 2.12, 31.9], [-1.87, 3.66, 31.73], [-14.31, 3.76, 42.65], [-0.32, 2.11, 42.86], [-0.32, 2.11, 40.54], [-14.31, 3.76, 40.6], [-14.31, 3.76, 38.35], [-0.32, 2.11, 38.35], [-0.31, 2.12, 36.11], [-14.31, 3.76, 36.11], [-14.31, 3.81, 33.87], [-0.31, 2.11, 33.93], [-0.36, 2.1, 31.9], [-14.4, 3.72, 31.5], [-11.2, 3.76, 42.65], [-12.75, 2.11, 42.86], [-12.75, 2.11, 40.54], [-11.2, 3.76, 40.6], [-11.2, 3.76, 38.35], [-12.76, 2.11, 38.35], [-12.74, 2.12, 36.07], [-11.2, 3.75, 36.08], [-11.21, 3.81, 33.8], [-12.76, 2.12, 33.85], [-12.83, 2.12, 31.8], [-11.25, 3.73, 31.44], [-8.09, 3.76, 42.65], [-9.64, 2.11, 42.86], [-9.65, 2.11, 40.54], [-8.09, 3.76, 40.6], [-8.09, 3.76, 38.35], [-9.65, 2.11, 38.35], [-9.65, 2.12, 36.04], [-8.1, 3.75, 36.08], [-8.09, 3.81, 33.79], [-9.65, 2.11, 33.8], [-9.65, 2.09, 31.74], [-8.05, 3.72, 31.43], [-4.98, 3.76, 42.65], [-6.54, 2.11, 42.86], [-6.54, 2.11, 40.54], [-4.98, 3.76, 40.6], [-4.99, 3.76, 38.35], [-6.54, 2.11, 38.35], [-6.56, 2.12, 36.06], [-5.0, 3.76, 36.11], [-4.99, 3.81, 33.86], [-6.54, 2.11, 33.83], [-6.46, 2.11, 31.77], [-4.89, 3.73, 31.49], [-1.88, 0.47, 42.65], [-3.43, 5.41, 42.86], [-3.43, 5.41, 40.54], [-1.88, 0.46, 40.6], [-1.88, 0.46, 38.35], [-3.43, 5.41, 38.35], [-3.45, 5.4, 36.1], [-1.88, 0.46, 36.17], [-1.88, 0.44, 34.01], [-3.42, 5.4, 33.89], [-3.38, 5.42, 31.78], [-1.87, 0.54, 31.77], [-14.31, 0.47, 42.65], [-0.32, 5.41, 42.86], [-0.32, 5.41, 40.54], [-14.31, 0.46, 40.6], [-14.31, 0.46, 38.35], [-0.32, 5.41, 38.35], [-0.31, 5.4, 36.1], [-14.3, 0.46, 36.14], [-14.3, 0.42, 33.94], [-0.34, 5.41, 33.88], [-0.38, 5.44, 31.78], [-14.36, 0.49, 31.65], [-11.2, 0.47, 42.65], [-12.75, 5.41, 42.86], [-12.75, 5.41, 40.54], [-11.2, 0.46, 40.6], [-11.2, 0.46, 38.35], [-12.76, 5.41, 38.35], [-12.73, 5.4, 36.08], [-11.2, 0.47, 36.1], [-11.21, 0.41, 33.87], [-12.76, 5.4, 33.86], [-12.82, 5.39, 31.69], [-11.22, 0.47, 31.6], [-8.09, 0.47, 42.65], [-9.64, 5.41, 42.86], [-9.65, 5.41, 40.54], [-8.09, 0.46, 40.6], [-8.09, 0.46, 38.35], [-9.65, 5.41, 38.35], [-9.65, 5.4, 36.07], [-8.1, 0.47, 36.1], [-8.09, 0.41, 33.86], [-9.65, 5.4, 33.84], [-9.65, 5.33, 31.66], [-8.07, 0.46, 31.6], [-4.98, 0.47, 42.65], [-6.54, 5.41, 42.86], [-6.54, 5.41, 40.54], [-4.98, 0.46, 40.6], [-4.99, 0.46, 38.35], [-6.54, 5.41, 38.35], [-6.57, 5.4, 36.07], [-5.0, 0.46, 36.13], [-5.0, 0.42, 33.93], [-6.54, 5.4, 33.86], [-6.48, 5.37, 31.68], [-4.93, 0.48, 31.62]], "relaxed_positions_A": [[-9.71, 1.6, 7.54], [-11.66, 6.53, 8.78], [-11.66, 2.93, 8.73], [-9.71, 4.68, 9.64], [-11.66, 1.69, 11.02], [-9.71, 6.48, 11.96], [-9.71, 3.29, 12.02], [-11.66, 4.83, 13.14], [-9.71, 1.76, 14.26], [-11.66, 0.0, 15.38], [-11.66, 3.3, 15.38], [-9.71, 4.83, 16.5], [-11.66, 1.76, 17.62], [-9.71, 0.0, 18.74], [-9.71, 3.3, 18.74], [-7.77, 4.83, 19.87], [-9.71, 1.76, 20.99], [-11.66, 0.0, 22.11], [-11.66, 3.3, 22.11], [-9.71, 4.83, 23.23], [-11.66, 1.76, 24.35], [-9.71, 0.13, 25.68], [-9.71, 3.38, 25.44], [-7.78, 4.88, 26.46], [-9.71, 2.06, 27.92], [-11.62, 0.86, 29.58], [-11.57, 3.75, 29.0], [-9.7, 5.49, 29.2], [-5.83, 1.6, 7.54], [-7.77, 6.53, 8.78], [-7.77, 2.93, 8.73], [-5.83, 4.68, 9.64], [-7.77, 1.69, 11.02], [-5.83, 6.48, 11.96], [-5.83, 3.29, 12.02], [-7.77, 4.83, 13.14], [-5.83, 1.76, 14.26], [-7.77, 0.0, 15.38], [-7.77, 3.3, 15.38], [-5.83, 4.83, 16.5], [-7.77, 1.76, 17.62], [-5.83, 0.0, 18.74], [-5.83, 3.3, 18.74], [-3.89, 4.83, 19.87], [-5.83, 1.76, 20.99], [-7.77, 0.0, 22.11], [-7.77, 3.3, 22.11], [-5.83, 4.83, 23.23], [-7.77, 1.76, 24.35], [-5.89, 0.16, 25.69], [-5.87, 3.36, 25.42], [-3.88, 4.94, 26.43], [-5.87, 2.04, 27.91], [-7.81, 0.87, 29.59], [-7.84, 3.74, 29.01], [-5.92, 5.41, 29.27], [-1.94, 1.6, 7.54], [-3.89, 6.53, 8.78], [-3.89, 2.93, 8.73], [-1.94, 4.68, 9.64], [-3.89, 1.69, 11.02], [-1.94, 6.48, 11.96], [-1.94, 3.29, 12.02], [-3.89, 4.83, 13.14], [-1.94, 1.76, 14.26], [-3.89, 0.0, 15.38], [-3.89, 3.3, 15.38], [-1.94, 4.83, 16.5], [-3.89, 1.76, 17.62], [-1.94, 0.0, 18.74], [-1.94, 3.3, 18.74], [0.0, 4.83, 19.87], [-1.94, 1.76, 20.99], [-3.89, 0.0, 22.11], [-3.89, 3.3, 22.11], [-1.94, 4.83, 23.23], [-3.89, 1.76, 24.35], [-1.95, 0.21, 25.7], [-1.95, 3.34, 25.4], [-0.01, 4.95, 26.41], [-1.95, 1.99, 27.92], [-3.96, 0.77, 29.5], [-3.95, 3.74, 28.72], [-1.94, 5.33, 29.49], [-13.6, 1.6, 7.54], [-0.0, 6.53, 8.78], [-0.0, 2.93, 8.73], [-13.6, 4.68, 9.64], [-0.0, 1.69, 11.02], [-13.6, 6.48, 11.96], [-13.6, 3.29, 12.02], [-15.54, 4.83, 13.14], [-13.6, 1.76, 14.26], [-15.54, 0.0, 15.38], [-15.54, 3.3, 15.38], [-13.6, 4.83, 16.5], [-15.54, 1.76, 17.62], [-13.6, 0.0, 18.74], [-13.6, 3.3, 18.74], [-11.66, 4.83, 19.87], [-13.6, 1.76, 20.99], [-15.54, 0.0, 22.11], [-15.54, 3.3, 22.11], [-13.6, 4.83, 23.23], [-15.54, 1.76, 24.35], [-13.52, 0.16, 25.69], [-13.56, 3.36, 25.42], [-11.65, 4.88, 26.46], [-13.56, 2.03, 27.9], [-15.48, 0.76, 29.46], [-15.5, 3.74, 28.66], [-13.51, 5.39, 29.3], [-1.89, 3.71, 42.84], [-3.44, 2.06, 43.04], [-3.45, 2.06, 40.73], [-1.89, 3.71, 40.79], [-1.89, 3.71, 38.53], [-3.45, 2.06, 38.53], [-3.45, 2.06, 36.32], [-1.89, 3.7, 36.35], [-1.89, 3.8, 34.17], [-3.45, 2.06, 34.11], [-3.4, 2.08, 32.06], [-1.89, 3.65, 31.97], [-14.32, 3.71, 42.84], [-0.33, 2.06, 43.04], [-0.34, 2.06, 40.73], [-14.32, 3.71, 40.79], [-14.33, 3.71, 38.53], [-0.34, 2.06, 38.53], [-0.33, 2.06, 36.33], [-14.32, 3.7, 36.33], [-14.32, 3.81, 34.13], [-0.33, 2.06, 34.12], [-0.37, 2.08, 32.07], [-14.38, 3.68, 31.85], [-11.21, 3.71, 42.84], [-12.77, 2.06, 43.04], [-12.77, 2.06, 40.73], [-11.22, 3.71, 40.79], [-11.22, 3.71, 38.53], [-12.77, 2.06, 38.53], [-12.77, 2.06, 36.28], [-11.21, 3.7, 36.29], [-11.22, 3.81, 34.04], [-12.77, 2.06, 34.05], [-12.85, 2.08, 32.0], [-11.26, 3.69, 31.68], [-8.11, 3.71, 42.84], [-9.66, 2.06, 43.04], [-9.66, 2.06, 40.73], [-8.11, 3.71, 40.79], [-8.11, 3.71, 38.53], [-9.66, 2.06, 38.53], [-9.66, 2.06, 36.27], [-8.11, 3.7, 36.29], [-8.11, 3.81, 34.04], [-9.66, 2.06, 34.0], [-9.67, 2.06, 31.93], [-8.08, 3.69, 31.67], [-5.0, 3.71, 42.84], [-6.55, 2.06, 43.04], [-6.55, 2.06, 40.73], [-5.0, 3.71, 40.79], [-5.0, 3.71, 38.53], [-6.56, 2.06, 38.53], [-6.55, 2.06, 36.28], [-5.01, 3.7, 36.32], [-5.0, 3.81, 34.12], [-6.55, 2.06, 34.04], [-6.47, 2.08, 31.99], [-4.94, 3.68, 31.82], [-1.89, 0.42, 42.84], [-3.44, 5.36, 43.04], [-3.45, 5.36, 40.73], [-1.89, 0.42, 40.79], [-1.89, 0.42, 38.53], [-3.45, 5.36, 38.53], [-3.47, 5.36, 36.31], [-1.89, 0.43, 36.35], [-1.89, 0.33, 34.16], [-3.44, 5.36, 34.1], [-3.39, 5.35, 31.98], [-1.89, 0.48, 31.98], [-14.32, 0.42, 42.84], [-0.33, 5.36, 43.04], [-0.34, 5.36, 40.73], [-14.32, 0.42, 40.79], [-14.33, 0.42, 38.53], [-0.34, 5.36, 38.53], [-0.32, 5.36, 36.31], [-14.31, 0.42, 36.33], [-14.33, 0.32, 34.12], [-0.34, 5.36, 34.1], [-0.39, 5.35, 31.98], [-14.36, 0.46, 31.86], [-11.21, 0.42, 42.84], [-12.77, 5.36, 43.04], [-12.77, 5.36, 40.73], [-11.22, 0.42, 40.79], [-11.22, 0.42, 38.53], [-12.77, 5.36, 38.53], [-12.75, 5.35, 36.28], [-11.21, 0.42, 36.3], [-11.22, 0.31, 34.06], [-12.77, 5.36, 34.08], [-12.84, 5.34, 31.91], [-11.23, 0.44, 31.81], [-8.11, 0.42, 42.84], [-9.66, 5.36, 43.04], [-9.66, 5.36, 40.73], [-8.11, 0.42, 40.79], [-8.11, 0.42, 38.53], [-9.66, 5.36, 38.53], [-9.66, 5.35, 36.26], [-8.11, 0.42, 36.3], [-8.11, 0.31, 34.05], [-9.66, 5.36, 34.04], [-9.67, 5.3, 31.85], [-8.1, 0.44, 31.82], [-5.0, 0.42, 42.84], [-6.55, 5.36, 43.04], [-6.55, 5.36, 40.73], [-5.0, 0.42, 40.79], [-5.0, 0.42, 38.53], [-6.56, 5.36, 38.53], [-6.57, 5.35, 36.28], [-5.01, 0.43, 36.32], [-5.0, 0.32, 34.11], [-6.55, 5.36, 34.07], [-6.49, 5.33, 31.9], [-4.96, 0.46, 31.84]], "largest_force_eV_per_A": 0.079}, "notes_on_the_results": {"known_limit": "Against measurements of liquid metals on crystals with a gap, this method's works of separation did worse than predicting no change. They are those of ideal, clean faces, and can be many times the measured ones, above all on diamond, SiC and nitrides. "}, "run_times": ["structure search with the learned potential PET-MAD and D3 (232 atoms): 366 s on 16 vCPUs (AMD EPYC).", "r²SCAN+rVV10 potentials and edges of a bulk crystal in our DFT code (4 atoms): 3 s on 16 vCPUs (AMD EPYC).", "HSE06 band edges of a bulk crystal in our DFT code (4 atoms): 14 s on 16 vCPUs (AMD EPYC).", "r²SCAN+rVV10 relaxation of a slab in our DFT code, 3 runs (112 to 232 atoms): 102 to 4,025 s each on 16 vCPUs (Intel Xeon).", "r²SCAN+rVV10 single point of a slab in our DFT code (232 atoms): 511 s on 60 vCPUs (Intel Xeon).", "r²SCAN+rVV10 single point of a slab in our DFT code, 2 runs (112 to 120 atoms): 34 to 258 s each on 16 vCPUs (Intel Xeon)."]}